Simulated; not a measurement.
{"series": "Adsorption of chlorinating gases on bare anatase TiO₂(101)", "what_changes": "the gas", "about": "These values are gathered from the members' own records, and the series may have further members that aren't given here. A pair of members is compared in the methods that have both. The methods disagree on it if two put it in opposite orders, each by more than any stated margin, and it's otherwise too close to tell if one is within that margin. Signs are counted likewise. A percentage is null where the mean size is within the margin. Agreement between methods doesn't show that they're right.", "quantities": [{"quantity": "adsorption energy, in eV", "methods_and_checks": ["Plane-wave PAW DFT, with one adsorbate in a periodic slab's cell. A learned potential proposed the poses, r²SCAN+rVV10 relaxed the best, and the other functionals took its lowest structure, which they relaxed again on metals and left as it was elsewhere, so another form may be lower in them. Each value is for the lowest structure found in which the adsorbate stays whole, counted from the clean slab and the free adsorbate, and is negative for binding. A member that reacted in every start, or in effect in its lowest structure, is missing. Reactions weren't searched for and no barrier was calculated, so a member with no remark on a lower product may be only metastable too. Members can also differ in their cell, as each one's coverage shows, and unlike surfaces in their slab's thickness and in how fully they're ended."], "members": [{"member": "HCl", "note": "0.9 per nm²; Cl bonded to the surface's Ti at 2.85 Å, hydrogen-bonded; its class is unchecked against measurements", "r²SCAN+rVV10": -0.59, "rev-vdW-DF2": -0.49, "RPBE-D3": -0.44, "HSE06-D3": -0.57, "ωB97M-V": -0.53}, {"member": "Cl2", "note": "0.9 per nm²; Cl bonded to the surface's Ti at 2.84 Å; its class is unchecked against measurements", "r²SCAN+rVV10": -0.45, "rev-vdW-DF2": -0.36, "RPBE-D3": -0.31, "HSE06-D3": -0.46, "ωB97M-V": -0.43}, {"member": "SOCl2", "note": "0.9 per nm²; O bonded to the surface's Ti at 2.30 Å; its class is unchecked against measurements", "r²SCAN+rVV10": -0.83, "rev-vdW-DF2": -0.67, "RPBE-D3": -0.53, "HSE06-D3": -0.91, "ωB97M-V": -0.89}], "agreement": {"margin": 0.05, "all methods": {"on_each_member's_sign": {"agree": 3, "disagree": 0}, "on_each_pair's_order": {"agree": 3, "disagree": 0}}, "rev-vdW-DF2 against r²SCAN+rVV10": {"on_each_member's_sign": {"agree": 3, "disagree": 0}, "on_each_pair's_order": {"agree": 3, "disagree": 0}, "mean_difference": 0.117, "mean_absolute_difference_as_percent_of_the_mean_size": 18.7, "mean_absolute_difference_in_changes_between_members_as_percent_of_their_mean_size": 18.4}, "RPBE-D3 against r²SCAN+rVV10": {"on_each_member's_sign": {"agree": 3, "disagree": 0}, "on_each_pair's_order": {"agree": 3, "disagree": 0}, "mean_difference": 0.197, "mean_absolute_difference_as_percent_of_the_mean_size": 31.6, "mean_absolute_difference_in_changes_between_members_as_percent_of_their_mean_size": 42.1}, "HSE06-D3 against r²SCAN+rVV10": {"on_each_member's_sign": {"agree": 3, "disagree": 0}, "on_each_pair's_order": {"agree": 3, "disagree": 0}, "mean_difference": -0.0233, "mean_absolute_difference_as_percent_of_the_mean_size": 5.9, "mean_absolute_difference_in_changes_between_members_as_percent_of_their_mean_size": 26.3}, "ωB97M-V against r²SCAN+rVV10": {"on_each_member's_sign": {"agree": 3, "disagree": 0}, "on_each_pair's_order": {"agree": 3, "disagree": 0}, "mean_difference": 0.00667, "mean_absolute_difference_as_percent_of_the_mean_size": 7.5, "mean_absolute_difference_in_changes_between_members_as_percent_of_their_mean_size": 31.6}}}]}